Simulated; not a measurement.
{"formula": "Ce3NiSiS7", "space_group": "P6_3", "property": "band gap", "method": {"name": "HSE06, without phonons or spin–orbit coupling", "program": "dft", "known_error": "In our tests HSE06 gave no result for about one crystal in 500."}, "notes": ["The remaining notes are on the crystal's structure and ground state.", "r²SCAN leaves the 4f electron of trivalent Ce at the Fermi level, which can make an insulator a metal. A partly filled 4f shell has several states in r²SCAN, and a calculation can end in one that is up to 0.1 eV per atom above the lowest.", "Without a U, r²SCAN can turn an insulating sulfide or selenide with moments into a metal, as r²SCAN did GaV₄S₈ in our tests, though most such metals had no gap in HSE06 either.", "r²SCAN can give a metal moments that are too large, or that the real one lacks, and can choose the wrong order."], "caution": "The crystal's structure or ground state is in some doubt; see the notes after the results.", "values": {"band_gap_eV": null}, "structure": {"cell": {"a": 10.206, "c": 5.761}, "sites": [["Ce", "6c", 0.1228, 0.3542, 0], ["Ni", "2a", 0, 0, 0.4806], ["Si", "2b", "1/3", "2/3", 0.5867], ["S", "2b", "1/3", "2/3", 0.2229], ["S", "6c", 0.0844, 0.2453, 0.4875], ["S", "6c", 0.1131, 0.5884, 0.7276]], "relaxed_in": "r²SCAN", "starting_structure": "a guess, made by putting other elements into another crystal's structure, and relaxing or resizing it with learned potentials"}, "ground_state": {"method": "r²SCAN", "program": "dft", "energy_above_hull_meV_per_atom": 8, "band_gap_eV": 0.0, "magnetic_order": "ferrimagnetic", "kind_of_order_is_decided_in_this_method": false}, "notes_on_the_results": {"notes": ["HSE06 gave no result. The electrons did not reach self-consistency.", "The remaining notes are on the crystal's structure and ground state.", "The magnetic order is undecided, since a search that included doubled cells couldn't be completed, and an order in one may lie lower. Within the cell too, the lowest states are too close to rank with confidence.", "A distortion to a lower symmetry shifts atoms by up to 0.01 Å, which is averaged out in the structure that is given."]}, "run_times": {"this_property": ["HSE06 single point with band energies, with its SCF unconverged, 4 runs (24 atoms, 45 k-points, bands at 10 k-points, spin-polarised): 5.3 to 15 min each on 32 vCPUs (Intel Xeon), summing to 39 min.", "PBEsol+U single point, with its SCF unconverged, 2 runs (24 atoms, 9 k-points, spin-polarised): 23 to 25 min each on 4 vCPUs (Intel Xeon).", "PBEsol+U single point (24 atoms, 9 k-points, spin-polarised): 12 min on 16 vCPUs (Intel Xeon).", "PBEsol+U single point (24 atoms, 9 k-points, spin-polarised): 2.0 min on 4 vCPUs (Intel Xeon).", "PBEsol+U search for the lowest filling of the orbitals (24 atoms, 9 k-points, spin-polarised, light settings): 22 min on 4 vCPUs (Intel Xeon).", "Together these used 29 vCPU-hours."]}}